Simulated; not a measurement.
{"formula": "Sc2HfC2", "space_group": "R-3m", "property": "orbital make-up of the electronic states", "method": {"name": "r²SCAN, with Löwdin's projections of the states", "program": "our DFT code", "known_error": "In our tests on 61 crystals, our DFT code and VASP agreed within 0.05 eV on a centre and 1 point on a share nine times in ten, but another choice of orbitals often changes a share by 10 to 60% of itself, and typically moves a centre by 0.1 eV, or by 0.3 for an early metal's d and 0.7 for a metal's p."}, "notes": ["Our DFT code projects the states on free atoms' orbitals, made orthogonal by Löwdin's method, and our own script averages over energy, so counts and shares are approximate.", "A shell's centre is the mean energy of the middle 80% of its filled states, over all its element's atoms, and its marks are the means around their 10% and 90% points. Its count includes its share of the bonds, so a formally empty shell has one too.", "Energies are from the Fermi level, and states are counted down to −17 eV. A shell may have gaps between its marks, so its centre is a mean and needn't be a level. Weight in a distant band can pull a mark far out, and the centre too.", "Densities of states are of both spins, and are converged to about 5%, except beside narrow peaks and in dips. Those at the Fermi level are averaged over about 0.1 eV, so beside a steep edge they take in its tail.", "The rest of the states lies in shells that aren't named, such as most elements' outer s, or in no orbital, as between the atoms. Most metals' empty p shells aren't projected on, so their neighbours' counts and shares take in part of that weight.", "The d shell of Sc is wide enough to take in part of the neighbours' states, so its weight in the filled states and at the Fermi level can be too high.", "These states are calculated without spin–orbit coupling, which would split Hf 5d."], "structure": {"cell": {"a": 3.305, "c": 25.206}, "sites": [["Sc", "6c", 0, 0, 0.2324], ["Hf", "3a", 0, 0, 0], ["C", "6c", 0, 0, 0.3877]], "relaxed_in": "r²SCAN", "starting_structure": "a guess, made by putting other elements into another crystal's structure, and relaxing or resizing it with learned potentials"}, "values": {"filled_shells": {"Sc 3d": {"electrons_per_atom": 1.7, "centre_eV": -2.06, "lower_mark_eV": null, "upper_mark_eV": -0.4}, "Hf 5d": {"electrons_per_atom": 2.7, "centre_eV": null, "lower_mark_eV": null, "upper_mark_eV": -1.0}, "C 2p": {"electrons_per_atom": 3.4, "centre_eV": -2.52, "lower_mark_eV": -4.2, "upper_mark_eV": -1.3}}, "states_at_the_fermi_level_per_eV_per_atom": 0.41, "mean_states_per_eV_per_atom_in_ranges_from_the_fermi_level": {"−1.5 to 0 eV": 0.4, "−0.3 to 0 eV": 0.34, "0 to 0.3 eV": 0.43, "0 to 1.5 eV": 0.47}, "shares_at_the_fermi_level_percent": {"Sc 3d": 60, "Hf 5d": 15, "C 2p": 7, "the rest": 18}, "states_at_the_fermi_level_per_eV_per_atom_of_its_element": {"Sc 3d": 0.61, "Hf 5d": 0.31, "C 2p": 0.069}}, "ground_state": {"method": "r²SCAN", "program": "our DFT code", "energy_above_hull_meV_per_atom": 7, "magnetic_order": "none"}, "notes_on_the_results": {"notes": ["Part of Hf 5d lies far down, among the s bands, which pull its lower mark down to −10.1 eV, and can pull its centre too, which comes out at −3.50 eV, so neither is given as a value.", "Part of Sc 3d lies far down, among the s bands, which pull its lower mark down to −6.8 eV, so that isn't given as a value.", "Within 1.5 eV of the Fermi level the density of states, per eV and atom and averaged over about 0.1 eV, is highest (0.64) at +0.60 eV. It stays above half of that from −0.23 to +1.38 eV. Within 1.5 eV of the Fermi level it is lowest (0.25) at −0.35 eV."]}, "run_times": {"this_property": ["Our DFT code, r²SCAN single point with density of states (5 atoms, 12×12×12 k-mesh, 23×23×23 k-mesh for the density of states): 18 s on 16 vCPUs (AMD EPYC)."]}}